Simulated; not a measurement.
{"series": "The size of an interstitial Ni in crystals with a gap, at the charge +1", "what_changes": "the host", "about": "These values are gathered from the members' own records, and the series may have further members that aren't given here. A pair of members is compared in the methods that have both. The methods disagree on it if two put it in opposite orders, each by more than any stated margin, and it's otherwise too close to tell if one is within that margin. Signs are counted likewise. A percentage is null where the mean size is within the margin. Agreement between methods doesn't show that they're right.", "quantities": [{"quantity": "the relaxation volume with the Fermi level tied to the conduction band's edge, in Å³", "methods_and_checks": ["Plane-wave PAW DFT, from supercells' stresses, with each method on its own lattice. Against measurements, and as a share of their mean size, HSE06 missed the volumes of 12 dopants in Si, Ge, GaAs and diamond by 20% on average, the pressure shifts of 16 levels in Si, Ge, GaAs and InP by 19%, and the traceless dipoles of 6 defects in Si and diamond by 26%, with every clear sign right. Most of those levels' shifts are largely the band's own. No other host was checked, and so no oxide or nitride."], "members": [{"member": "4H-SiC", "HSE06": 9.8, "DD-r²SCAN": 9.8, "r²SCAN": 9.5}, {"member": "monoclinic HfO2", "HSE06": 6.1, "DD-r²SCAN": 7.3, "r²SCAN": 7.3}, {"member": "wurtzite GaN", "HSE06": 17.3, "DD-r²SCAN": 17.0, "r²SCAN": 17.9}, {"member": "zinc-blende GaAs", "HSE06": 26.2, "DD-r²SCAN": 25.2, "r²SCAN": 24.4}, {"member": "α-Al2O3", "HSE06": 18.7, "DD-r²SCAN": 18.1, "r²SCAN": 18.7}], "agreement": {"margin": 0.7, "all methods": {"on_each_member's_sign": {"agree": 5, "disagree": 0}, "on_each_pair's_order": {"agree": 10, "disagree": 0}}, "DD-r²SCAN against HSE06": {"on_each_member's_sign": {"agree": 5, "disagree": 0}, "on_each_pair's_order": {"agree": 10, "disagree": 0}, "mean_difference": -0.14, "mean_absolute_difference_as_percent_of_the_mean_size": 4.0, "mean_absolute_difference_in_changes_between_members_as_percent_of_their_mean_size": 10.2}, "r²SCAN against HSE06": {"on_each_member's_sign": {"agree": 5, "disagree": 0}, "on_each_pair's_order": {"agree": 10, "disagree": 0}, "mean_difference": -0.06, "mean_absolute_difference_as_percent_of_the_mean_size": 5.0, "mean_absolute_difference_in_changes_between_members_as_percent_of_their_mean_size": 14.1}}}]}